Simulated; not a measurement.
{"property": "energy of slip along a plane", "host": "AuAl2", "host_structure": "fluorite-type", "slip": "slip by 1/2[1 -1 0] on (1 1 1), between its closer planes", "series": ["The slip by 1/2[1 -1 0] on (1 1 1), between its closer planes in fluorite-type crystals", "Slip in fluorite-type AuAl2"], "definition": "It's the generalised stacking-fault energy: the excess over the perfect crystal, for each unit of area, as the crystal above a plane slips on that below. Its highest value is the unstable fault energy, and isn't a dislocation's Peierls barrier. On the straight path the atoms and the cell relax only along the normal. Its second half mirrors its first. On the free path they also relax sideways, at right angles to the vector. No atom relaxes along the vector, and the plane keeps its smallest cell, so a lower route may exist. Where the plane has unlike gaps between its layers of atoms, the curve is for one of them, which the structure shows.", "method": "r²SCAN, with plane waves and PAW, in a leaning periodic cell of 18 atoms with no vacuum, and one slip plane in its 21 Å. The learned potential PET-MAD mapped 165 shifts, up to 1.5 Å to either side of the straight path. Its lowest route gave the free path's starts. The plane waves faded out smoothly about a cutoff of 420 eV, with Gaussian smearing of 0.2 eV, and energies are taken to zero width. It was relaxed on 8×8×2 k-points, and its energy is on 13×13×2. The DFT code's search for lower electronic states ran on each final structure, and included magnetic ones. PBEsol, RPBE and LDA repeated the highest points as single points on r²SCAN's structures, at 330, 330 and 330 eV. The structures were scaled by 0.999 for PBEsol, 1.014 for RPBE and 0.991 for LDA, which brings the pure host to that functional's own volume. There is no spin–orbit coupling, and no vibration or temperature. Neighbours are listed out to 3.18 Å, or to 1.22 times the nearest one's distance if that is more.", "known_errors": "The energy of slip hasn't been checked against measurements. Cells half as long again moved six curves' tops by 0.3% on average. A search on a wider grid, with about four times the points, found no lower unbroken path for any of 20 curves drawn at random.", "geometry_r2SCAN": {"vector_in_the_printed_cells_ang": [2.126, -3.682, 0.0], "its_length_ang": 4.251, "gap_between_the_atomic_planes_ang": 0.868}, "straight_path": {"highest_energy_mJ_per_m2": {"r2SCAN": 2106, "PBEsol": 2084, "RPBE": 1722, "LDA": 2168}, "agreement": "The methods agree on the sign. They span 446, or 22% of their mean size.", "its_share_of_the_vector": 0.47, "steepest_slope_r2SCAN_GPa": 21.32, "curve_r2SCAN": {"share_of_the_vector": [0.062, 0.125, 0.188, 0.25, 0.312, 0.375, 0.438, 0.47, 0.5], "energy_mJ_per_m2": [189, 670, 1221, 1642, 1883, 2018, 2089, 2106, 2095], "restoring_stress_GPa": [13.59, 20.85, 18.88, 11.58, 6.28, 3.49, 1.59, 0.73, 0.0], "expansion_along_the_normal_ang": [0.03, 0.15, 0.34, 0.59, 0.82, 0.96, 1.04, 1.06, 1.07], "shortest_distance_across_the_plane_ang": ["Au–Al 2.42", "Au–Al 2.32", "Au–Al 2.31", "Au–Al 2.35", "Au–Al 2.39", "Au–Al 2.42", "Au–Al 2.43", "Au–Al 2.43", "Au–Al 2.43"]}, "at_the_highest_point_r2SCAN": {"on_the_coarser_mesh_mJ_per_m2": 2098, "nearest_inequivalent_atoms": [{"element": "Al", "height_ang": -3.6, "neighbours_ang": "1 Au at 2.552, 3 Au at 2.586, 3 Al at 2.977, 3 Al at 3.048", "bader_charge_e": 1.94}, {"element": "Al", "height_ang": -1.79, "neighbours_ang": "3 Au at 2.565, 1 Au at 2.621, 3 Al at 3.048, 1 Al at 3.095", "bader_charge_e": 1.81}, {"element": "Au", "height_ang": -1.05, "neighbours_ang": "1 Al at 2.430, 1 Al at 2.552, 3 Al at 2.565", "bader_charge_e": -2.52}, {"element": "Al", "height_ang": 1.05, "neighbours_ang": "1 Au at 2.430, 1 Au at 2.507, 3 Al at 2.930, 1 Al at 3.095", "bader_charge_e": 1.32}, {"element": "Al", "height_ang": 2.65, "neighbours_ang": "3 Au at 2.617, 3 Al at 2.930, 3 Al at 3.037", "bader_charge_e": 1.38}, {"element": "Au", "height_ang": 3.55, "neighbours_ang": "1 Al at 2.507, 3 Al at 2.608, 4 Al at 2.616", "bader_charge_e": -3.93}], "cell_ang": [[4.251, 0.0, 0.0], [2.126, 3.682, 0.0], [0.999, -1.73, 21.884]], "atoms_ang": ["Al 2.126 1.227 0.493", "Al 4.251 0.000 2.216", "Au 2.126 1.227 3.101", "Al 4.251 2.455 3.956", "Al 2.126 1.227 5.704", "Au 4.251 2.455 6.574", "Al 4.251 0.000 7.388", "Al 4.251 2.455 9.195", "Au 4.251 0.000 9.940", "Al 3.125 -0.503 12.034", "Al 3.125 1.951 13.634", "Au 3.125 -0.503 14.541", "Al 5.250 0.724 15.423", "Al 3.125 -0.503 17.155", "Au 5.250 0.724 18.012", "Al 3.125 1.951 18.905", "Al 5.250 0.724 20.616", "Au 3.125 1.951 21.502"]}}, "free_path": "It leapt 2.6 Å sideways between two points, past a ridge that wasn't calculated, so it gives no barrier.", "perfect_crystal_r2SCAN": {"space_group": "Fm-3m (225)", "unstrained_cell_to_which_the_indices_refer": {"a_ang": 6.012, "b_ang": 6.012, "c_ang": 6.012, "alpha": 90.0, "beta": 90.0, "gamma": 90.0}, "bulk_modulus_at_fixed_shape_and_sites_GPa": 118, "atoms": [{"element": "Al", "neighbours_ang": "4 Au at 2.603, 6 Al at 3.006", "bader_charge_e": 1.91}, {"element": "Au", "neighbours_ang": "8 Al at 2.603", "bader_charge_e": -3.81}]}, "run_times": ["r²SCAN relaxation of the perfect crystal, in the DFT code (3 atoms): 17 s on 8 vCPUs (AMD EPYC).", "a search of paths of slip on the learned potential PET-MAD (12 atoms): 25 s on 16 vCPUs (Intel Xeon).", "r²SCAN single points of the perfect crystal, in the DFT code (18 atoms): 46 s on 8 vCPUs (AMD EPYC).", "r²SCAN relaxations and single points along a slip, in the DFT code, 4 runs (18 atoms): 105 to 2,053 s each on 16 vCPUs (AMD EPYC).", "PBEsol search for the perfect crystal's volume, in the DFT code (3 atoms): 4 s on 8 vCPUs (AMD EPYC).", "PBEsol single points on r²SCAN's structures, in the DFT code (18 atoms): 70 s on 16 vCPUs (AMD EPYC).", "RPBE search for the perfect crystal's volume, in the DFT code (3 atoms): 8 s on 8 vCPUs (AMD EPYC).", "RPBE single points on r²SCAN's structures, in the DFT code (18 atoms): 79 s on 16 vCPUs (AMD EPYC).", "LDA search for the perfect crystal's volume, in the DFT code (3 atoms): 8 s on 8 vCPUs (AMD EPYC).", "LDA single points on r²SCAN's structures, in the DFT code (18 atoms): 66 s on 16 vCPUs (AMD EPYC)."]}